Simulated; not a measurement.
{"material": "Pm-3m RuAl(110) on F-43m SiC(110)", "family": "metals on semiconductors and insulators", "design": {"substrate": "SiC", "film": "RuAl", "fit": 1}, "method": "One abrupt interface between two stoichiometric slabs in vacuum, at 0 K, with the film strained to the substrate. Indices are on the axes of each space group's standard setting. Each crystal was relaxed beforehand in r²SCAN+rVV10 in VASP. The learned potential PET-MAD ranked its faces and endings, and with D3 chose the arrangement, and but for magnetic metals and some other magnets set the film's thinning and inner displacements and each slab's far face, which DFT holds as they are. r²SCAN+rVV10 in our DFT code (PAW, 480 eV, dipole correction) relaxed up to 6 Å on each side of the interface, and the same atoms of each slab alone, for up to three pairs of endings. The values are those of the pair with the highest work of separation less the cost of its two cuts, which is the potential's less what the bare slabs gain in DFT. Band edges are those of the unstrained bulk crystals in HSE06, plus any spin–orbit shift from r²SCAN in VASP, lined up by the atoms' potentials in each slab's middle, and followed to the interface along any field there.", "check_against_measurements": {"summary": "The barriers were compared with published measurements on 249 pairs, whatever face was measured and with a pair's two barriers related by its measured gap, and were 0.45 eV off for electrons and 0.53 for holes (root mean square), with the largest misses on wide gaps. Their differences between two substrates under one metal beat predicting none, though for electrons only narrowly without the gaps of over 5 eV, but those between two metals on one substrate didn't: they were 0.44 eV off against 0.38, though 70% of those measured at 0.2 eV or more had the right sign. The works were compared with those of 62 pairs, mostly from liquid drops on ceramics or glass and then raised by 28% (the median by which the solid metals' calculated surface energies exceed their liquids' measured surface tensions), and were 0.76 J/m² too high on average, most of all on nitrides, SiC and diamond, and their differences were worse than predicting none (1.04 against 0.54 J/m²). The dipole is unchecked. Where two metals' barriers were calculated to differ by 0.65 eV or more, the measured difference was typically a third of that, so a ranking of metals is the calculation's, and may not hold in real contacts. The 25 electron barriers that were calculated at 0.6 eV or less, with 1.5 eV or more for holes, were 0.5 eV too low on average. About a fifth of the library was added after this comparison: most of its magnets, ordered alloys and semimetals, every crystal of over 24 atoms, and those with Pr, Nd or a noble gas. Eleven electron barriers with those metals, seven of them Cr's, were then 0.77 eV off, or 0.43 without Cr on BN, which was 2.2 eV too low. Three more were stopped unfinished.", "properties": {"electron barrier": {"bar": "missed, with an error in a change of substrate of 0.63 eV, against a bar of 0.40 and 1.31 for predicting no change", "least_change_taken_as_resolved": "0.65 eV"}, "hole barrier": {"bar": "missed, with an error in a change of substrate of 0.80 eV, against a bar of 0.40 and 1.71 for predicting no change", "least_change_taken_as_resolved": "0.8 eV"}}, "failed": {"a barrier's change between two metals on one substrate": "an error of 0.44 eV, against a bar of 0.40 and 0.38 for predicting no change", "work of separation": "an error in a change of 1.04 J/m², against a bar of 0.45 and 0.54 for predicting no change"}}, "known_limit": "Against measurements of liquid metals on crystals with a gap, this method's works of separation did worse than predicting no change. They are those of ideal, clean faces, and can be many times the measured ones, above all on diamond, SiC and nitrides. Our DFT code often warns that a k-mesh, which is shifted off Γ, lacks the crystal's symmetry. For 107 bulk crystals with that warning, the HSE06 gaps were within 0.1 eV of VASP's. Its effect on the slabs is untested.", "warnings": ["Nothing tests how far the two crystals would react in time, or whether this interface could be grown. Other faces, endings or oxygen contents can give very different values."], "caution": "Some of these results are doubtful; see the notes after them.", "substrate": {"formula": "SiC", "space_group": "F-43m", "lattice_lengths_A": [4.35, 4.35, 4.35], "face": "(110)", "cells_in_the_ending": 1, "outer_planes_before_relaxing": "SiC, SiC at 1.5 Å", "on_the_relaxed_bare_face": "each element's outermost atom lies at a depth of 0.0 Å for C and 0.2 Å for Si", "hse06_gap_eV": 2.22, "r2scan_rvv10_gap_without_spin_orbit_coupling_eV": 1.68, "spin_orbit_coupling_included": false, "bare_ionisation_energy_eV": 6.72, "bare_electron_affinity_eV": 4.49}, "film": {"formula": "RuAl", "space_group": "Pm-3m", "lattice_lengths_A": [2.979, 2.979, 2.979], "face": "(110)", "cells_in_the_ending": 1, "outer_planes_before_relaxing": "RuAl, RuAl at 2.1 Å", "on_the_relaxed_bare_face": "each element's outermost atom lies at a depth of 0.0 Å for Ru and 0.0 Å for Al", "note": "The lattice lengths are the unstrained crystal's, and the bare levels the strained film's.", "bare_work_function_eV": 4.79}, "fit": "1 cell of RuAl(110) on 1 of SiC(110), with [001] along [1-10], in 13.4 Å² and 36 atoms; the film is strained by +3.3% and +3.3% in the plane and −2.1% along its normal", "values": {"electron_barrier_eV": 0.87, "hole_barrier_eV": 1.35, "work_of_separation_J_per_m2": 4.12, "shortest_distance_across_A": 2.18, "interface_dipole_eV": -0.57}, "standard_errors": {}, "definitions": {"electron_barrier_eV": "The substrate's conduction edge less the Fermi level.", "hole_barrier_eV": "The Fermi level less the substrate's valence edge.", "work_of_separation_J_per_m2": "The energy to part the interface into two relaxed slabs, with the film still strained.", "shortest_distance_across_A": "The shortest distance between an atom of the substrate and one of the film.", "interface_dipole_eV": "How far joining raises the film's levels against the substrate's, from where a common vacuum level puts them."}, "search": ["the learned potential PET-MAD, with D3's dispersion, relaxed 32 placings, and has a work of separation of 4.30 J/m² for this one", "SiC ends, before relaxing and in one cell of its face, in SiC, SiC at 1.5 Å", "RuAl ends, before relaxing and in one cell of its face, in RuAl, RuAl at 2.1 Å"], "other_endings": [], "bonding": "shortest distance across 2.18 Å (Ru–C, the film's atom first); contacts within 1.17 times their covalent radii and 0.7 Å of both atoms' shortest: Ru–C 7.5 per nm² at 2.18 Å, Ru–Si 14.9 per nm² at 2.48 Å", "structure": {"cell_A": [[3.076, 0.0, 0.0], [0.0, 4.35, 0.0], [0.0, 0.0, 43.2]], "symbols": "Si C Si C Si C Si C Si C Si C Si C Si C Si C Si C Si C Si C Ru Al Ru Al Ru Al Ru Al Ru Al Ru Al", "substrate_atoms": 24, "positions_from_the_learned_potential_A": [[1.53, 1.95, 7.34], [3.07, 1.13, 7.1], [3.08, 0.0, 8.57], [1.54, 3.29, 8.61], [1.54, 2.17, 10.18], [3.07, 1.08, 10.16], [3.08, 0.0, 11.7], [1.54, 3.27, 11.7], [1.54, 2.18, 13.23], [0.0, 1.09, 13.23], [0.0, 0.0, 14.77], [1.54, 3.26, 14.77], [1.54, 2.18, 16.31], [0.0, 1.09, 16.31], [0.0, 0.0, 17.85], [1.54, 3.26, 17.85], [1.54, 2.17, 19.39], [0.0, 1.09, 19.38], [0.0, 4.35, 20.91], [1.54, 3.26, 20.92], [1.54, 2.17, 22.48], [0.0, 1.11, 22.43], [3.08, 4.32, 23.9], [1.54, 3.26, 23.93], [1.54, 2.07, 36.1], [3.08, 4.24, 36.07], [1.54, 4.24, 34.06], [3.07, 2.06, 34.09], [1.54, 2.07, 32.04], [3.07, 4.24, 32.02], [1.54, 4.24, 29.99], [3.07, 2.07, 29.98], [1.54, 2.05, 27.93], [3.08, 4.23, 27.95], [1.54, 4.21, 25.84], [3.07, 2.02, 25.91]], "relaxed_positions_A": [[1.53, 1.95, 7.34], [3.07, 1.13, 7.1], [3.08, 0.0, 8.57], [1.54, 3.29, 8.61], [1.54, 2.17, 10.18], [3.07, 1.08, 10.16], [3.08, 0.0, 11.7], [1.54, 3.27, 11.7], [1.54, 2.18, 13.23], [0.0, 1.09, 13.23], [0.0, 0.0, 14.77], [1.54, 3.26, 14.77], [1.54, 2.18, 16.31], [0.0, 1.09, 16.31], [0.0, 0.0, 17.85], [1.54, 3.26, 17.85], [1.54, 2.17, 19.39], [0.0, 1.08, 19.39], [-0.0, 4.34, 20.92], [1.54, 3.26, 20.93], [1.54, 2.16, 22.48], [-0.0, 1.1, 22.45], [3.08, 4.3, 23.92], [1.54, 3.26, 23.94], [1.54, 2.11, 36.17], [3.08, 4.28, 36.15], [1.54, 4.28, 34.13], [3.08, 2.1, 34.17], [1.54, 2.11, 32.12], [3.08, 4.28, 32.1], [1.54, 4.29, 30.04], [3.08, 2.11, 30.05], [1.54, 2.13, 27.99], [3.08, 4.33, 27.98], [1.54, 4.29, 25.86], [3.08, 2.08, 25.97]], "largest_force_eV_per_A": 0.025}, "notes_on_the_results": {"warnings": ["Alone, the slab of SiC has states deep in its gap, as a face that isn't fully reconstructed does. Its bare levels, the dipole and the work may therefore be far from a real surface's, and so may the line-up where the crystals hardly bond."]}, "run_times": ["structure search with the learned potential PET-MAD and D3 (36 atoms): 135 s on 16 vCPUs (Intel Xeon).", "r²SCAN+rVV10 potentials and edges of a bulk crystal in our DFT code (2 atoms): 6 s on 16 vCPUs (Intel Xeon).", "HSE06 band edges of a bulk crystal in our DFT code (2 atoms): 8 s on 16 vCPUs (Intel Xeon).", "r²SCAN+rVV10 relaxation of a slab in our DFT code, 3 runs (12 to 36 atoms): 26 to 60 s each on 16 vCPUs (Intel Xeon).", "r²SCAN+rVV10 single point of a slab in our DFT code, 3 runs (12 to 36 atoms): 8 to 25 s each on 16 vCPUs (AMD EPYC, Intel Xeon)."]}